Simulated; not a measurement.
{"formula": "YPt5Sn2", "space_group": "Immm", "property": "orbital make-up of the electronic states", "method": {"name": "r²SCAN, with Löwdin's projections of the states", "program": "our DFT code", "known_error": "In our tests on 61 crystals, our DFT code and VASP agreed within 0.05 eV on a centre and 1 point on a share nine times in ten, but another choice of orbitals often changes a share by 10 to 60% of itself, and typically moves a centre by 0.1 eV, or by 0.3 for an early metal's d and 0.7 for a metal's p."}, "notes": ["Our DFT code projects the states on free atoms' orbitals, made orthogonal by Löwdin's method, and our own script averages over energy, so counts and shares are approximate.", "A shell's centre is the mean energy of the middle 80% of its filled states, over all its element's atoms, and its marks are the means around their 10% and 90% points. Its count includes its share of the bonds, so a formally empty shell has one too.", "Energies are from the Fermi level, and states are counted down to −12 eV, or −17 for Y 4d, Sn 5s and Sn 5p. A shell may have gaps between its marks, so its centre is a mean and needn't be a level. Weight in a distant band can pull a mark far out, and the centre too.", "Densities of states are of both spins, and are converged to about 5%, except beside narrow peaks and in dips. Those at the Fermi level are averaged over about 0.1 eV, so beside a steep edge they take in its tail.", "The rest of the states lies in shells that aren't named, such as most elements' outer s, or in no orbital, as between the atoms. Most metals' empty p shells aren't projected on, so their neighbours' counts and shares take in part of that weight.", "The d shell of Y is wide enough to take in part of the neighbours' states, so its weight in the filled states and at the Fermi level can be too high.", "These states are calculated without spin–orbit coupling, which would split Pt 5d and Sn 5p."], "caution": "The crystal's structure or ground state is in some doubt; see the notes after the results.", "values": {"filled_shells": {"Y 4d": {"electrons_per_atom": 2.0, "centre_eV": -3.52, "lower_mark_eV": -6.1, "upper_mark_eV": -1.0}, "Pt 5d": {"electrons_per_atom": 9.1, "centre_eV": -3.43, "lower_mark_eV": -5.5, "upper_mark_eV": -1.5}, "Sn 5s": {"electrons_per_atom": 1.4, "centre_eV": -8.07, "lower_mark_eV": -10.1, "upper_mark_eV": -2.3}, "Sn 5p": {"electrons_per_atom": 2.5, "centre_eV": -4.18, "lower_mark_eV": -7.1, "upper_mark_eV": -0.9}}, "states_at_the_fermi_level_per_eV_per_atom": 0.3, "mean_states_per_eV_per_atom_in_ranges_from_the_fermi_level": {"−1.5 to 0 eV": 0.54, "−0.3 to 0 eV": 0.34, "0 to 0.3 eV": 0.31, "0 to 1.5 eV": 0.35}, "shares_at_the_fermi_level_percent": {"Pt 5d": 40, "Sn 5p": 26, "Y 4d": 9, "Sn 5s": 4, "the rest": 21}, "states_at_the_fermi_level_per_eV_per_atom_of_its_element": {"Y 4d": 0.22, "Pt 5d": 0.19, "Sn 5s": 0.049, "Sn 5p": 0.31}}, "structure": {"cell": {"a": 4.204, "b": 5.647, "c": 12.86}, "sites": [["Y", "2a", 0, 0, 0], ["Pt", "2d", 0.5, 0, 0.5], ["Pt", "8l", 0, 0.2426, 0.3854], ["Sn", "4j", 0.5, 0, 0.2861]], "relaxed_in": "r²SCAN", "starting_structure": "a guess, made by putting other elements into a known structure and scaling its cell"}, "ground_state": {"method": "r²SCAN", "program": "our DFT code", "energy_above_hull_meV_per_atom": 73, "magnetic_order": "none"}, "notes_on_the_results": {"notes": ["Within 1.5 eV of the Fermi level the density of states, per eV and atom and averaged over about 0.1 eV, is highest (1.17) at −1.30 eV. Within 1.5 eV of the Fermi level it is lowest (0.28) at +1.15 eV.", "The remaining notes are on the crystal's structure and ground state.", "The crystal's relaxation moved far from the starting structure."]}, "run_times": {"this_property": ["Our DFT code, r²SCAN single point with density of states (8 atoms, 9×9×9 k-mesh, 17×17×17 k-mesh for the density of states): 33 s on 16 vCPUs (AMD EPYC)."]}}